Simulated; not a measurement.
{"formula": "NaBeF3", "space_group": "C2/c", "property": "effective masses", "method": {"name": "r²SCAN without spin–orbit coupling or phonons, as the bare bands' conductivity masses, averaged over each edge's carriers at 300 K", "program": "The DFT code and BoltzTraP2 26.3.1", "known_error": "We have no test on bands as narrow as its holes', whose masses depend strongly on the functional, and whose real carriers often hop as small polarons, while in our tests the electrons' masses of 12 semiconductors were 8% off HSE06's."}, "notes": ["A carrier's mass is the harmonic mean over directions.", "The distance to the next band is the least at one k-point, among the states within 0.1 eV of the edge.", "Values are capped at 50 mₑ. A heavier mass is only rough, and the interpolation's noise can make it far too light.", "Coordinates of k are in the reciprocal axes of the conventional cell.", "The remaining notes are on the crystal's structure and ground state.", "The gap of a halide in r²SCAN is typically 25 to 35% too narrow, by our tests."], "values": {"electron_mass_mₑ": 0.62, "electron_masses_by_direction_mₑ": {"along c": 0.61, "along b": 0.62, "normal to the bc plane": 0.63}, "electron_density_of_states_mass_mₑ": 0.62, "effective_density_of_conduction_states_at_300_K_per_cm3": 1.2e+19, "conduction_bottom_at": "Γ", "distance_to_the_next_conduction_band_eV": 3.09, "hole_mass_mₑ": 7.9, "hole_masses_by_direction_mₑ": {"along [10−1]": 2.8, "at 24° from the normal to the ab plane": "over 50", "along b": "over 50"}, "hole_density_of_states_mass_mₑ": 17, "effective_density_of_valence_states_at_300_K_per_cm3": 1.8e+21, "valence_top_at": "zone-boundary point k = (1, 0, 0)", "distance_to_the_next_valence_band_eV": 0.03}, "structure": {"cell": {"a": 9.666, "b": 9.353, "c": 4.978, "beta": 100.91}, "sites": [["Na", "4e", 0, 0.098, 0.25], ["Na", "4e", 0, 0.6984, 0.25], ["Be", "8f", 0.2095, 0.4128, 0.2731], ["F", "8f", 0.1309, 0.0948, 0.6706], ["F", "8f", 0.1344, 0.2781, 0.1672], ["F", "8f", 0.1572, 0.4644, 0.5466]], "relaxed_in": "r²SCAN", "starting_structure": "a guess, made by putting other elements into another crystal's structure, and relaxing or resizing it with learned potentials"}, "ground_state": {"method": "r²SCAN", "program": "dft", "energy_above_hull_meV_per_atom": 0, "magnetic_order": "none"}, "notes_on_the_results": {"notes": ["Holes, whose edge lies at the zone-boundary point k = (1, 0, 0): 2.77 mₑ along [10−1], 69 at 24° from the normal to the ab plane and 150 along b, with a harmonic mean of 7.86. Their density-of-states mass, with all bands and valleys, is 17.2 mₑ. At the edge's own wavevector, the next band lies 0.21 eV lower. Among the states within 0.1 eV of the edge, that vertical distance falls to about 0.03 eV."]}, "run_times": {"this_property": ["r²SCAN single point with band energies, 5 runs (20 atoms, 40 k-points): from 7 s (bands at 76 k-points) to 17 s (bands at 320 k-points) on 16 vCPUs, summing to 55 s.", "BoltzTraP2, band interpolation and Boltzmann transport (20 atoms, 7 bands, 609 irreducible k-points): 11 s on 4 vCPUs (AMD EPYC).", "Together these used 15 vCPU-minutes."]}}